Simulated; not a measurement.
{"property": "segregation of a dopant, solute or vacancy to a planar fault", "host": "Rh", "host_structure": "fcc", "fault": "top of the slip by 1/6[1 1 -2] on (1 1 1)", "guest": "Mo on a site of Rh", "series": ["Guests on sites of Rh at the top of the slip by 1/6[1 1 -2] on (1 1 1) in fcc Rh"], "definition": "A segregation energy is that of the cell with the guest at a site, less that with it at the reference, 9.9 Å from the fault's middle. A negative one means that the fault binds the guest. The crystal has slipped by 0.56 of the vector, where its energy is highest, so a negative one lowers the barrier to slip.", "method": "r²SCAN, with plane waves and PAW, in a fixed periodic cell of 120 sites, in which the faults lie 22 Å apart and the guest 9.3 Å from its images. The learned potential PET-MAD, which knows no charge, relaxed 15 starts, with the guest or its neighbours pushed off each site. r²SCAN relaxed every atom, from each ideal site, keeping each start's symmetry, with each atomic plane's centre held sideways. The plane waves faded out smoothly about a cutoff of 450 eV, with Gaussian smearing of 0.2 eV, and energies are taken to zero width. It was relaxed on 4×4×1 k-points, and its energy is on 7×7×2. The DFT code's search for lower electronic states ran on each final structure, on the coarser mesh, and included magnetic ones. PBEsol and RPBE repeated the main sites as single points on r²SCAN's structures, at 360 and 360 eV. The structures were scaled by 0.995 for PBEsol and 1.014 for RPBE, which brings the pure host to that functional's own volume. There is no spin–orbit coupling, and no vibration or temperature. Neighbours are listed out to 3.28 Å, or to 1.22 times the nearest one's distance if that is more.", "known_errors": "These segregation energies haven't been checked against measurements. Wider or longer cells, or denser k-meshes, moved the energies of ten substitutional solutes in nonmagnetic elemental metals by 0.005 eV (5%) on average, and at most by 0.02. Larger cells weren't tried in compounds. A search with three times the starts and no symmetry changed one of 13 cases drawn at random, none of them an interstitial, by over 0.01 eV. That was Ni in TiN, by 0.06, which can leave its site in several directions. A metal's expansion is an estimate, corrected by the finer mesh's stress and a guessed stiffness, and can differ by 0.05 Å from its relaxed structure's.", "segregation_energy_on_the_site_nearest_the_fault's_middle_eV": {"r2SCAN": 0.062, "PBEsol": 0.058, "RPBE": 0.066}, "agreement": "The methods agree on the sign. They span 0.008, or 13% of their mean size.", "lowest_site_near_the_fault": {"height_ang": -3.32, "segregation_energy_eV": {"r2SCAN": -0.131, "PBEsol": -0.127, "RPBE": -0.117}}, "sites": [{"height_ang": -1.14, "segregation_energy_eV": {"r2SCAN": 0.062, "PBEsol": 0.058, "RPBE": 0.066}, "r2SCAN": {"without_the_guest": {"neighbours_ang": "2 Rh at 2.649, 3 Rh at 2.680, 6 Rh at 2.688, 1 Rh at 3.193", "bader_charge_e": -0.01}, "neighbours_ang": "2 Rh at 2.622, 2 Rh at 2.649, 1 Rh at 2.656, 2 Rh at 2.674, 2 Rh at 2.678, 2 Rh at 2.696, 1 Rh at 3.156", "move_off_the_site_ang": 0.03, "bader_charge_e": 1.07, "segregation_on_the_coarser_mesh_eV": 0.042}}, {"height_ang": -3.32, "segregation_energy_eV": {"r2SCAN": -0.131, "PBEsol": -0.127, "RPBE": -0.117}, "r2SCAN": {"without_the_guest": {"neighbours_ang": "3 Rh at 2.680, 9 Rh at 2.687", "bader_charge_e": 0.01}, "neighbours_ang": "2 Rh at 2.643, 3 Rh at 2.653, 2 Rh at 2.670, 2 Rh at 2.675, 2 Rh at 2.694, 1 Rh at 2.709", "move_off_the_site_ang": 0.04, "bader_charge_e": 1.09, "segregation_on_the_coarser_mesh_eV": -0.142}}, {"height_ang": -5.52, "segregation_energy_eV": {"r2SCAN": 0.004}, "r2SCAN": {"without_the_guest": {"neighbours_ang": "12 Rh at 2.687", "bader_charge_e": 0.0}, "neighbours_ang": "7 Rh at 2.667, 5 Rh at 2.671", "move_off_the_site_ang": 0.0, "bader_charge_e": 1.08, "segregation_on_the_coarser_mesh_eV": 0.004}}, {"height_ang": -7.71, "segregation_energy_eV": {"r2SCAN": 0.015}, "r2SCAN": {"without_the_guest": {"neighbours_ang": "12 Rh at 2.688", "bader_charge_e": 0.0}, "neighbours_ang": "8 Rh at 2.668, 4 Rh at 2.673", "move_off_the_site_ang": 0.0, "bader_charge_e": 1.08, "segregation_on_the_coarser_mesh_eV": 0.017}}, {"height_ang": -9.91, "role": "the reference", "stands_at_eV": 0.0, "r2SCAN": {"without_the_guest": {"neighbours_ang": "12 Rh at 2.688", "bader_charge_e": 0.0}, "neighbours_ang": "6 Rh at 2.667, 6 Rh at 2.672", "move_off_the_site_ang": 0.0, "bader_charge_e": 1.08}}], "change_in_the_fault's_energy_for_each_percent_of_those_sites_mJ_per_m2": {"about": "It's an estimate for dilute guests spread at random, with no segregation. One part sums the energies on the 6 atomic planes of Rh nearest the fault, and is uncertain by about 2.3, from the reference alone. The other is from the fault's own stress, as each per cent changes the lattice by +0.035%, taken as alike along all axes.", "r2SCAN": -3.4, "its_parts": {"from_the_sites": -3.3, "from_the_lattice": -0.1}}, "relaxation_volume_at_the_reference_from_the_cell's_pressure_r2SCAN_ang3": 1.5, "clean_fault_r2SCAN": {"energy_mJ_per_m2": 496, "expansion_along_the_normal_ang": 0.06, "volume_for_each_site_ang3": 13.77}, "perfect_crystal_r2SCAN": {"space_group": "Fm-3m (225)", "unstrained_cell_to_which_the_indices_refer": {"a_ang": 3.801, "b_ang": 3.801, "c_ang": 3.801, "alpha": 90.0, "beta": 90.0, "gamma": 90.0}, "bulk_modulus_at_fixed_shape_and_sites_GPa": 281}, "structures_r2SCAN": {"about": "The atoms are those nearest the guest, in Å from it, with z along the fault's normal.", "cell_ang": [[8.063, -4.655, 0.0], [0.0, 9.311, 0.0], [-0.591, 1.21, 22.007]], "at_a_height_of_-1.14_ang": ["Mo 0.000 0.000 0.000", "Rh -0.564 1.236 2.242", "Rh 0.787 -1.105 2.244", "Rh -2.649 0.023 -0.034", "Rh -1.307 -2.305 -0.034", "Rh -1.307 -0.754 -2.186", "Rh 1.352 -0.755 -2.179", "Rh 0.022 1.550 -2.180", "Rh 1.360 -2.307 -0.024", "Rh -1.319 2.332 -0.026", "Rh 2.695 0.018 -0.025", "Rh 1.362 2.327 -0.025", "Rh -1.915 -1.105 2.252", "Rh 2.117 1.223 2.267", "Rh 0.023 -3.097 -2.212", "Rh -2.673 1.570 -2.212", "Rh 2.713 1.567 -2.204", "Rh -0.573 -3.435 2.258", "Rh -3.262 1.222 2.259", "Rh 3.461 -1.103 2.258", "Rh 0.775 3.549 2.258", "Rh -0.568 -0.327 4.435", "Rh 2.112 -3.432 2.256", "Rh -1.917 3.547 2.256", "Rh -4.003 -2.311 -0.020", "Rh -2.667 -3.088 -2.209", "Rh 0.022 -4.642 -0.023", "Rh -4.011 2.341 -0.023", "Rh -1.320 0.788 -4.394", "Rh 0.022 -1.537 -4.394"], "at_the_reference": ["Mo 0.000 0.000 0.000", "Rh -1.334 -2.309 0.001", "Rh 1.333 2.309 0.000", "Rh 2.667 0.000 0.002", "Rh 1.334 -2.310 0.001", "Rh -2.668 0.001 0.000", "Rh -1.334 2.310 -0.001", "Rh 1.334 -0.770 -2.181", "Rh -1.334 -0.770 -2.182", "Rh 0.000 -1.541 2.183", "Rh -1.335 0.771 2.182", "Rh 0.000 1.542 -2.182", "Rh 1.335 0.771 2.184", "Rh 0.000 -3.108 -2.196", "Rh 2.692 1.554 -2.195", "Rh -2.692 -1.554 2.197", "Rh 2.692 -1.554 2.197", "Rh 0.000 3.109 2.197", "Rh -2.692 1.554 -2.196", "Rh 1.342 0.775 -4.388", "Rh 0.000 -1.550 -4.388", "Rh -1.343 0.775 -4.389", "Rh 0.000 1.550 4.390", "Rh 4.031 -0.777 -2.194", "Rh -2.689 -3.102 -2.194", "Rh -1.342 3.880 -2.194", "Rh -1.342 -0.774 4.389", "Rh 0.000 -4.655 0.000", "Rh 2.689 -3.102 -2.194", "Rh 4.031 -2.327 0.000"]}, "run_times": ["r²SCAN relaxation of the perfect crystal, in the DFT code (1 atoms): 13 s on 8 vCPUs (AMD EPYC).", "r²SCAN single points of the perfect crystal, in the DFT code (10 atoms): 175 s on 8 vCPUs (AMD EPYC).", "r²SCAN relaxations and single points along a slip, in the DFT code, 2 runs (10 atoms): 179 to 1,861 s each on 16 vCPUs (AMD EPYC).", "a search of a guest's sites and forms on the learned potential PET-MAD (120 atoms): 37 s on 16 vCPUs (AMD EPYC).", "r²SCAN runs of the wide cell without a guest, in the DFT code, 2 runs (120 atoms): 179 to 1,125 s each on 16 vCPUs (AMD EPYC).", "r²SCAN relaxation and single point of a guest at one site, in the DFT code, 5 runs (120 atoms): 1,382 to 7,348 s each on 16 vCPUs (AMD EPYC, Intel Xeon).", "PBEsol search for the perfect crystal's volume, in the DFT code (1 atoms): 7 s on 8 vCPUs (AMD EPYC).", "PBEsol single points on r²SCAN's structures, in the DFT code, 3 runs (120 atoms): 820 to 2,325 s each on 16 vCPUs (AMD EPYC, Intel Xeon).", "RPBE search for the perfect crystal's volume, in the DFT code (1 atoms): 8 s on 8 vCPUs (AMD EPYC).", "RPBE single points on r²SCAN's structures, in the DFT code, 3 runs (120 atoms): 790 to 2,406 s each on 16 vCPUs (AMD EPYC, Intel Xeon)."]}